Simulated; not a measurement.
{"property": "how strain changes a point defect's energies", "host": "quartz-type GeO2", "formula": "GeO2", "defect": "N on a site of O paired with P on a site of Ge", "symbol": "N_O–P_Ge", "method": "Plane-wave PAW DFT, in a supercell of 126 sites with one k-point away from Γ, Gaussian smearing of 0.01 eV and no symmetry, at 0 K and without vibrations, dispersion or spin–orbit coupling. Each charge starts from its own lowest site, structure and spin, which a search of many sites, rebonded shapes and random moves had found in r²SCAN and HSE06, without strain and with an older build. HSE06 relaxed the atoms to 0.005 eV/Å without strain, and to 0.01 at each strain of the series. DD-r²SCAN and r²SCAN each moved the atoms again, without strain. Each method has its own lattice and elastic constants, and its cutoff's middle is 510 eV in HSE06, 570 eV in DD-r²SCAN and 570 eV in r²SCAN. DD-r²SCAN is a dielectric-dependent global hybrid on r²SCAN, whose 33.9% of exact exchange is the inverse of r²SCAN's optical permittivity. Each relaxed cell was searched for lower electronic states, with an open shell's net spin held. A strained one starts from the unstrained structure and magnetic order, so another form may come lower under strain. Dipoles come from the stress less the perfect supercell's, averaged over the defect's own symmetry. Charged formation energies have Kumagai and Oba's correction, with r²SCAN's static permittivity and its slope in the strain. Their dipoles take the band edge's own slope, in place of the program's estimated offset.", "known_error": "Against measurements, and as a share of their mean size, HSE06 missed the volumes of 12 dopants in Si, Ge, GaAs and diamond by 20% on average, the pressure shifts of 16 levels in Si, Ge, GaAs and InP by 19%, and the traceless dipoles of 6 defects in Si and diamond by 26%, with every clear sign right. Most of those levels' shifts are largely the band's own. No other host was checked, and so no oxide or nitride.", "definitions": "Strain and stress are positive in tension. The conventional cell's a lies along x and its b in the plane of x and y, and tensors are listed as xx, yy, zz, yz, xz and xy. The elastic dipole is minus the formation energy's slope in the strain, with the atoms' chemical potentials fixed. The relaxation volume is that energy's slope in the pressure, where 1 Å³ is 6.24 meV/GPa. It's the crystal's change of volume at a fixed number of sites. An atom's listed neighbours are only its nearest, and may leave out bonds that are over about a tenth longer. A charged defect's values depend on where its electrons go, and have the Fermi level tied to the valence band's top unless they name the conduction band. Where a strain splits either edge, dipoles and slopes take its mean, while the series takes the highest valence state and the lowest conduction one. Under biaxial strain the crystal is a film on the named plane with a free face, and under uniaxial stress a bar along the named direction with free sides, both by linear elasticity. Slopes are for the printed orientation under each equivalent plane or direction. The series takes at each sign the one that lowers the energy most, as if the defect could turn. Each charge is oriented and turned by itself, so the difference of two charges' printed slopes needn't be a level's. The values hold only for the printed form and its copies under the host's symmetry. Any form on an unlike site or along an unlike bond wasn't strained, though it can lie close in energy and have slopes of the other sign.", "notes": ["At the charge +1: In the search this pair lay above its separated parts at every Fermi level, so it isn't bound, and would last only while they can't move.", "By the search it can also take the charge +2, at which it wasn't strained.", "All the methods share a supercell and k-point that needn't have the host's symmetry. Where an unpaired electron has nearly equal orbitals to choose from, that can pick one or turn the dipole."], "host_crystal": {"space_group": "P3_121", "a_b_c_Å": {"HSE06": [5.066, 5.066, 5.698], "DD-r²SCAN": [4.996, 4.996, 5.633], "r²SCAN": [4.987, 4.987, 5.675]}, "volume_per_atom_Å3": {"HSE06": 14.07, "DD-r²SCAN": 13.53, "r²SCAN": 13.58}, "bulk_modulus_GPa": {"HSE06": 37, "DD-r²SCAN": 39, "r²SCAN": 40}, "elastic_constants_in_HSE06_GPa": {"C11": 62, "C12": 19, "C13": 22, "C14": -3, "C24": 3, "C33": 99, "C44": 37, "C56": -3, "C66": 22}, "band_gap_eV": {"HSE06": 5.51, "DD-r²SCAN": 7.84, "r²SCAN": 4.22}, "gap_under_pressure_meV_per_GPa": {"HSE06": 56.0, "DD-r²SCAN": 51.3, "r²SCAN": 41.7}, "dipole_to_add_per_unit_charge_for_the_conduction_band_in_HSE06_eV": [2.2, 2.2, 1.5, 0.0, 0.0, 0.0]}, "states": [{"charge": 1, "net_spin_μB": 1, "structure_in_HSE06": {"point_group_within_0.04_Å": "1", "in_words": "One P has 3 O at 1.53 Å and 1 N at 1.64 Å, and lies on a site of Ge, which in the perfect crystal has 4 neighbours at a mean 1.74 Å. One N has 1 P at 1.64 Å and 1 Ge at 1.86 Å, and lies 0.21 Å from a site of O, which in the perfect crystal has 2 neighbours at a mean 1.74 Å. The largest moments, in μB, are 0.76 on N.", "nearest_atoms_Å": ["P 0.10 0.54 -0.62", "N -0.04 -0.56 0.59", "O -0.77 0.03 -1.77", "O 1.52 0.76 -1.16", "O -0.37 1.87 -0.02", "Ge 1.10 -1.86 1.27"]}, "Bader_charges_and_volumes_in_HSE06": "P +3.84 e and 3.0 Å³; N -1.35 e and 18.1 Å³; the perfect host's Ge +2.60 e and 7.5 Å³; the perfect host's O -1.30 e and 17.3 Å³", "elastic_dipole_eV": {"HSE06": [-3.4, -1.3, -2.3, -0.4, -0.2, 0.4], "DD-r²SCAN": [-3.4, -1.2, -2.1, -0.5, -0.1, 0.3], "r²SCAN": [-3.1, -1.1, -2.1, -0.5, -0.1, 0.2]}, "relaxation_volume_Å3": {"HSE06": -10.3, "DD-r²SCAN": -9.3, "r²SCAN": -8.5}, "relaxation_volume_with_the_Fermi_level_at_the_conduction_band_Å3": {"HSE06": -1.3, "DD-r²SCAN": -1.1, "r²SCAN": -1.8}, "slopes_of_the_formation_energy": {"meV_per_%_of_biaxial_strain": {"(0 0 1)": {"HSE06": 37, "DD-r²SCAN": 37, "r²SCAN": 33}}, "meV_per_%_of_strain_under_uniaxial_stress": {"[1 0 0]": {"HSE06": 28, "DD-r²SCAN": 28, "r²SCAN": 25}, "[1 1 0]": {"HSE06": 3, "DD-r²SCAN": 3, "r²SCAN": 2}, "[0 1 0]": {"HSE06": 11, "DD-r²SCAN": 9, "r²SCAN": 7}}}}, {"charge": 0, "net_spin_μB": 0, "structure_in_HSE06": {"point_group_within_0.1_Å": "1", "in_words": "One P has 1 N at 1.53 Å and 3 O at 1.57 to 1.58 Å, and lies on a site of Ge, which in the perfect crystal has 4 neighbours at a mean 1.74 Å. One N has 1 P at 1.53 Å and 1 Ge at 1.75 Å, and lies 0.16 Å from a site of O, which in the perfect crystal has 2 neighbours at a mean 1.74 Å.", "nearest_atoms_Å": ["P 0.07 0.47 -0.62", "N -0.01 -0.48 0.59", "O -0.73 0.03 -1.90", "O 1.50 0.77 -1.21", "O -0.48 1.89 -0.23", "Ge 1.01 -1.78 1.16"]}, "Bader_charges_and_volumes_in_HSE06": "P +3.81 e and 3.1 Å³; N -1.96 e and 19.8 Å³", "elastic_dipole_eV": {"HSE06": [-2.8, -0.9, -3.3, -0.8, 0.8, 0.5], "DD-r²SCAN": [-2.7, -0.7, -3.3, -0.8, 0.9, 0.5], "r²SCAN": [-2.5, -0.6, -3.2, -0.8, 0.8, 0.5]}, "relaxation_volume_Å3": {"HSE06": -9.3, "DD-r²SCAN": -8.2, "r²SCAN": -7.3}, "slopes_of_the_formation_energy": {"meV_per_%_of_biaxial_strain": {"(0 0 1)": {"HSE06": 22, "DD-r²SCAN": 20, "r²SCAN": 16}}, "meV_per_%_of_strain_under_uniaxial_stress": {"[1 0 0]": {"HSE06": 21, "DD-r²SCAN": 21, "r²SCAN": 18}, "[1 1 0]": {"HSE06": -4, "DD-r²SCAN": -6, "r²SCAN": -6}, "[0 1 0]": {"HSE06": 8, "DD-r²SCAN": 7, "r²SCAN": 5}}}}], "levels": [{"transition": "(+1/0)", "above_the_valence_band_eV": {"HSE06": 2.01, "DD-r²SCAN": 3.32, "r²SCAN": 1.19}, "growth_of_its_distance_from_the_valence_band_meV_per_GPa": {"HSE06": 6, "DD-r²SCAN": 7, "r²SCAN": 7}, "growth_of_its_distance_from_the_conduction_band_meV_per_GPa": {"HSE06": 50, "DD-r²SCAN": 45, "r²SCAN": 34}}], "agreement_of_the_methods": "Each of the defect's volumes and slopes has 3 methods. Of the 11 that aren't close to zero, they agree on every sign, and their range is a median 21% of the largest size. They agree on the order of the charges' volumes.", "series_in_HSE06": {"hydrostatic_pressure": {"volume_change_%": [-1.5, 0.0, 1.5], "pressure_GPa": [0.57, 0.0, -0.55], "band_gap_eV": [5.543, 5.513, 5.48], "charge_+1": {"change_in_formation_energy_meV": [-34, 0, 34], "the_same_at_the_conduction_band_meV": [-4, 0, 1], "mean_distance_from_P_to_its_3_nearest_O_Å": [1.534, 1.534, 1.535], "mean_distance_from_N_to_its_1_nearest_P_Å": [1.637, 1.638, 1.639]}, "charge_0": {"change_in_formation_energy_meV": [-31, 0, 31], "mean_distance_from_P_to_its_1_nearest_N_Å": [1.534, 1.534, 1.533], "mean_distance_from_N_to_its_1_nearest_P_Å": [1.534, 1.534, 1.533]}, "(+1/0)_above_the_valence_band_eV": [2.013, 2.01, 2.007]}, "biaxial_strain_on_(0 0 1)": {"strain_%": [-2.0, -1.0, 0.0, 1.0, 2.0], "stress_GPa": [-1.51, -0.73, 0.0, 0.7, 1.36], "volume_change_per_unit_strain": 1.55, "band_gap_eV": [5.557, 5.546, 5.513, 5.474, 5.432], "rise_of_the_valence_top_beyond_its_mean_slope_meV": [26, 3, 0, 0, 0], "charge_+1": {"change_in_formation_energy_meV": [-46, -33, 0, 36, 72], "the_same_at_the_conduction_band_meV": [-2, 0, 0, -3, -9], "mean_distance_from_P_to_its_3_nearest_O_Å": [1.534, 1.534, 1.534, 1.534, 1.534], "mean_distance_from_N_to_its_1_nearest_P_Å": [1.637, 1.637, 1.638, 1.639, 1.639]}, "charge_0": {"change_in_formation_energy_meV": [-40, -21, 0, 22, 45], "mean_distance_from_P_to_its_1_nearest_N_Å": [1.535, 1.534, 1.534, 1.533, 1.532], "mean_distance_from_N_to_its_1_nearest_P_Å": [1.535, 1.534, 1.534, 1.533, 1.532]}, "(+1/0)_above_the_valence_band_eV": [2.016, 2.022, 2.01, 1.996, 1.984]}, "uniaxial_stress_along_[1 0 0]_unless_another_is_named": {"strain_%": [-1.0, 0.0, 1.0], "stress_GPa": [-0.52, 0.0, 0.54], "volume_change_per_unit_strain": 0.58, "band_gap_eV": [5.525, 5.513, 5.498], "charge_+1": {"direction": ["[1 0 0]", null, "[1 1 0]"], "change_in_formation_energy_meV": [-26, 0, 2], "the_same_at_the_conduction_band_meV": [-14, 0, -13], "mean_distance_from_P_to_its_3_nearest_O_Å": [1.534, 1.534, 1.534], "mean_distance_from_N_to_its_1_nearest_P_Å": [1.638, 1.638, 1.638]}, "charge_0": {"direction": ["[1 0 0]", null, "[1 1 0]"], "change_in_formation_energy_meV": [-20, 0, -4], "mean_distance_from_P_to_its_1_nearest_N_Å": [1.534, 1.534, 1.534], "mean_distance_from_N_to_its_1_nearest_P_Å": [1.534, 1.534, 1.534]}, "(+1/0)_above_the_valence_band_eV": [2.015, 2.01, 2.004]}}, "run_times": ["HSE06 relaxation and search for lower states of the perfect supercell, in the DFT code (126 atoms): 28 s on one H200.", "HSE06 relaxation and search for lower states, in the DFT code, 2 runs (126 atoms): 26 to 31 s each on one H100.", "HSE06 relaxations and searches for lower states under strain of the perfect supercell, in the DFT code, 4 runs (126 atoms): 38 to 70 s each on one H200.", "HSE06 relaxations and searches for lower states under strain, in the DFT code, 2 runs (126 atoms): 152 to 258 s each on one H100.", "DD-r²SCAN relaxation and search for lower states of the perfect supercell, in the DFT code (126 atoms): 34 s on one H200.", "DD-r²SCAN relaxation and search for lower states, in the DFT code, 2 runs (126 atoms): 36 to 68 s each on one H100.", "r²SCAN relaxation and search for lower states of the perfect supercell, in the DFT code (126 atoms): 163 s on 8 vCPUs (AMD EPYC).", "r²SCAN relaxation and search for lower states, in the DFT code, 2 runs (126 atoms): 148 to 237 s each on 8 vCPUs (AMD EPYC 9755)."]}